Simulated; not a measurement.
{"series": "Adsorption of the compounds MCl3 on hydroxylated wurtzite ZnO(10-10), with 3.0 terminal OH, 3.0 bridging OH and 3.0 H₂O per nm²", "what_changes": "the central atom M", "about": "These values are gathered from the members' own records, and the series may have further members that aren't given here. A pair of members is compared in the methods that have both. The methods disagree on it if two put it in opposite orders, each by more than any stated margin, and it's otherwise too close to tell if one is within that margin. Signs are counted likewise. A percentage is null where the mean size is within the margin. Agreement between methods doesn't show that they're right.", "quantities": [{"quantity": "adsorption energy, in eV", "methods_and_checks": ["Plane-wave PAW DFT, with one adsorbate in a periodic slab's cell. A learned potential proposed the poses, r²SCAN+rVV10 relaxed the best, and the other functionals took its lowest structure, which they relaxed again on metals and left as it was elsewhere, so another form may be lower in them. Each value is for the lowest structure found in which the adsorbate stays whole, counted from the clean slab and the free adsorbate, and is negative for binding. A member that reacted in every start, or in effect in its lowest structure, is missing. Reactions weren't searched for and no barrier was calculated, so a member with no remark on a lower product may be only metastable too. Members can also differ in their cell, as each one's coverage shows, and unlike surfaces in their slab's thickness and in how fully they're ended."], "members": [{"member": "BCl3", "note": "0.7 per nm²; B bonded to the surface's O at 1.42 Å, hydrogen-bonded, with 1 O–H bond of the slab opened; the search also met a lower product of a reaction, at -1.99 eV in r²SCAN+rVV10; its class is unchecked against measurements", "r²SCAN+rVV10": -1.92, "rev-vdW-DF2": -1.63, "RPBE-D3": -1.56, "HSE06-D3": -1.98, "ωB97M-V": -1.96}, {"member": "AlCl3", "note": "0.7 per nm²; Al bonded to the surface's O at 1.84 Å, hydrogen-bonded, with 1 O–H bond of the slab opened; counted from the monomer, though its vapour can be largely dimers; its class is unchecked against measurements", "r²SCAN+rVV10": -2.71, "rev-vdW-DF2": -2.23, "RPBE-D3": -2.13, "HSE06-D3": -2.74, "ωB97M-V": -2.72}, {"member": "GaCl3", "note": "0.7 per nm²; Ga bonded to the surface's O at 1.87 Å, hydrogen-bonded, with 1 O–H bond of the slab opened; counted from the monomer, though its vapour can be largely dimers; its class is unchecked against measurements", "r²SCAN+rVV10": -2.13, "rev-vdW-DF2": -1.77, "RPBE-D3": -1.8, "HSE06-D3": -2.15, "ωB97M-V": -2.1}, {"member": "InCl3", "note": "0.7 per nm²; In bonded to the surface's O at 2.13 Å, hydrogen-bonded, with 2 O–H bonds of the slab opened; counted from the monomer, though its vapour can be largely dimers; its class is unchecked against measurements", "r²SCAN+rVV10": -2.42, "rev-vdW-DF2": -1.76, "RPBE-D3": -1.69, "HSE06-D3": -2.26, "ωB97M-V": -2.38}], "agreement": {"margin": 0.05, "all methods": {"on_each_member's_sign": {"agree": 4, "disagree": 0}, "on_each_pair's_order": {"agree": 5, "disagree": 1}}, "rev-vdW-DF2 against r²SCAN+rVV10": {"on_each_member's_sign": {"agree": 4, "disagree": 0}, "on_each_pair's_order": {"agree": 5, "disagree": 0, "too_close_to_tell": 1}, "mean_difference": 0.447, "mean_absolute_difference_as_percent_of_the_mean_size": 19.5, "mean_absolute_difference_in_changes_between_members_as_percent_of_their_mean_size": 46.2}, "RPBE-D3 against r²SCAN+rVV10": {"on_each_member's_sign": {"agree": 4, "disagree": 0}, "on_each_pair's_order": {"agree": 5, "disagree": 1}, "mean_difference": 0.5, "mean_absolute_difference_as_percent_of_the_mean_size": 21.8, "mean_absolute_difference_in_changes_between_members_as_percent_of_their_mean_size": 53.4}, "HSE06-D3 against r²SCAN+rVV10": {"on_each_member's_sign": {"agree": 4, "disagree": 0}, "on_each_pair's_order": {"agree": 6, "disagree": 0}, "mean_difference": 0.0125, "mean_absolute_difference_as_percent_of_the_mean_size": 2.9, "mean_absolute_difference_in_changes_between_members_as_percent_of_their_mean_size": 25.2}, "ωB97M-V against r²SCAN+rVV10": {"on_each_member's_sign": {"agree": 4, "disagree": 0}, "on_each_pair's_order": {"agree": 6, "disagree": 0}, "mean_difference": 0.005, "mean_absolute_difference_as_percent_of_the_mean_size": 1.3, "mean_absolute_difference_in_changes_between_members_as_percent_of_their_mean_size": 10.5}}}]}